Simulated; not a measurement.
{"formula": "Co8IrS8", "space_group": "Fm-3m", "property": "altermagnetism and spin splitting", "method": {"name": "r²SCAN", "program": "dft", "known_error": "Its classing of a given order agreed with a second analysis for all 137 antiferromagnets in our tests, so it is as sure as the calculated order and structure."}, "notes": ["The values leave out spin–orbit coupling."], "caution": "The crystal's structure or ground state is in some doubt; see the notes after the results.", "values": {"is_altermagnet": false, "largest_spin_moment_within_a_sphere_μB": 0.43}, "structure": {"cell": {"a": 9.816}, "sites": [["Co", "32f", 0.3741, 0.3741, 0.3741], ["Ir", "4a", 0, 0, 0], ["S", "8c", 0.25, 0.25, 0.25], ["S", "24e", 0.2429, 0, 0]], "relaxed_in": "r²SCAN", "starting_structure": "a guess, made by putting other elements into another crystal's structure, and relaxing or resizing it with learned potentials"}, "ground_state": {"method": "r²SCAN", "program": "dft", "energy_above_hull_meV_per_atom": 29, "magnetic_order": "antiferromagnetic", "kind_of_order_is_decided_in_this_method": false}, "notes_on_the_results": {"notes": ["In the calculated order, spins are opposed in 1/3 of the Co–Co pairs at 2.47 Å and in 2/3 at 3.45 Å. The real crystal's pattern can be another.", "It isn't an altermagnet, since an inversion takes one spin's atoms to the other's, which makes the two spins' bands the same at every k-point. None of the orders that were searched is one.", "The remaining notes are on the crystal's structure and ground state.", "The magnetic order is undecided, since the lowest states are too close to rank with confidence. DFT often gives a metal weak moments that the real one lacks, so this one's may not be real."]}}